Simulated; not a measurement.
{"material": "P-4m2 InGaSb₂(100) [zincblende (110)] on P2₁/c Pb₂O₃(100)", "family": "junctions of semiconductors and insulators", "design": {"substrate": "Pb2O3", "film": "InGaSb2", "fit": 1}, "method": "One abrupt interface between two stoichiometric slabs in vacuum, at 0 K, with the film strained to the substrate. Indices are on the axes of each space group's standard setting. Each crystal was relaxed beforehand in r²SCAN+rVV10 in VASP. The learned potential PET-MAD ranked its faces and endings, and with D3 chose the arrangement, and but for magnetic metals and some other magnets set the film's thinning and inner displacements and each slab's far face, which DFT holds as they are. r²SCAN+rVV10 in our DFT code (PAW, 480 eV, dipole correction) relaxed up to 6 Å on each side of the interface, and the same atoms of each slab alone, for up to three pairs of endings. The values are those of the pair with the highest work of separation less the cost of its two cuts, which is the potential's less what the bare slabs gain in DFT. Band edges are those of the unstrained bulk crystals in HSE06, plus any spin–orbit shift from r²SCAN in VASP, lined up by the atoms' potentials in each slab's middle, and followed to the interface along any field there.", "check_against_measurements": {"summary": "The valence offsets were compared with published measurements on 103 pairs, whatever face was measured, and the conduction offsets on 40, many of them derived from measured gaps. They were 0.91 and 0.93 eV off (root mean square). Half of the valence offsets were within 0.38 eV, but 19 missed by over 1 eV, and the worst by 3.9 eV. Sorted afterwards, those with a face that is said to be made neutral by a partly filled plane, or with a warning of a field, did no better than predicting no change, and those with a gap of over 6 eV were about 1.2 eV off. The work and the dipole are unchecked. About a fifth of the library was added after this comparison: most of its magnets, ordered alloys and semimetals, every crystal of over 24 atoms, and those with Pr, Nd or a noble gas.", "properties": {"valence offset": {"bar": "missed, with a mean error in a change of 0.92 eV, against a bar of 0.35 and 1.76 for predicting no change", "least_change_taken_as_resolved": "0.95 eV"}, "conduction offset": {"bar": "missed, with a mean error in a change of 0.70 eV, against a bar of 0.35 and 1.42 for predicting no change", "least_change_taken_as_resolved": "0.95 eV"}}}, "warnings": ["Under this face, InGaSb₂'s ordered cell has planes with unlike shares of In and Ga, where a random alloy's are alike. So its bare levels and the values belong to this ordering and ending, and needn't be the alloy's.", "InGaSb₂ is a small ordered cell, which stands for a crystal whose mixed atoms are usually disordered. Its gap and band edges may differ from a random one's by a few tenths of an eV.", "Nothing tests how far the two crystals would react in time, or whether this interface could be grown. Other faces, endings or oxygen contents can give very different values."], "caution": "Some of these results are doubtful; see the notes after them.", "substrate": {"formula": "Pb2O3", "space_group": "P2_1/c", "lattice_lengths_A": [7.562, 5.659, 7.824], "face": "(100)", "cells_in_the_ending": 1, "outer_planes_before_relaxing": "Pb₂O₂, O₂ at 1.4 Å, Pb₂O₂ at 2.2 Å", "on_the_relaxed_bare_face": "each element's outermost atom lies at a depth of 0.0 Å for Pb and 0.1 Å for O", "hse06_gap_eV": 1.99, "r2scan_rvv10_gap_without_spin_orbit_coupling_eV": 1.41, "spin_orbit_coupling_included": true, "bare_ionisation_energy_eV": 6.08, "bare_electron_affinity_eV": 4.09}, "film": {"formula": "InGaSb2", "space_group": "P-4m2", "lattice_lengths_A": [4.445, 4.445, 6.388], "face": "(100)", "cells_in_the_ending": 1, "outer_planes_before_relaxing": "GaSb, InSb at 2.2 Å", "on_the_relaxed_bare_face": "each element's outermost atom lies at a depth of 0.0 Å for Sb, 0.8 Å for Ga and 2.4 Å for In", "note": "The lattice lengths are the unstrained crystal's, and the bare levels the strained film's.", "hse06_gap_eV": 0.11, "r2scan_rvv10_gap_without_spin_orbit_coupling_eV": 0.06, "spin_orbit_coupling_included": true, "bare_ionisation_energy_eV": 4.63, "bare_electron_affinity_eV": 4.51}, "fit": "3 cells of InGaSb₂(100) on 2 of Pb₂O₃(100), with [011] along [001], in 88.5 Å² and 220 atoms; the film is strained by +3.6% and +0.3% in the plane and −0.9% along its normal", "values": {"valence_offset_eV": 1.36, "conduction_offset_eV": -0.52, "work_of_separation_J_per_m2": 0.65, "shortest_distance_across_A": 1.77, "interface_dipole_eV": -0.09, "alignment": "straddling (type I), with the lower conduction edge in InGaSb₂ and the higher valence edge in InGaSb₂"}, "standard_errors": {}, "definitions": {"valence_offset_eV": "The film's valence edge less the substrate's.", "conduction_offset_eV": "The film's conduction edge less the substrate's.", "work_of_separation_J_per_m2": "The energy to part the interface into two relaxed slabs, with the film still strained.", "shortest_distance_across_A": "The shortest distance between an atom of the substrate and one of the film.", "interface_dipole_eV": "How far joining raises the film's levels against the substrate's, from where a common vacuum level puts them."}, "search": ["the learned potential PET-MAD, with D3's dispersion, relaxed 32 placings of 2 pairs of endings, and has a work of separation of 0.80 J/m² for this one", "Pb₂O₃ ends, before relaxing and in one cell of its face, in Pb₂O₂, O₂ at 1.4 Å, Pb₂O₂ at 2.2 Å", "InGaSb₂ ends, before relaxing and in one cell of its face, in GaSb, InSb at 2.2 Å", "InGaSb₂'s indices are on its ordered cell's axes, and its (100) is the (110) face of its parent zincblende"], "other_endings": ["in the same DFT with InGaSb₂ ending in InSb, GaSb at 2.2 Å, which ranks 0.09 J/m² behind: valence offset +1.73 eV, conduction offset −0.15 eV, dipole +0.15 eV and work of separation 0.55 J/m², with a bare ionisation energy of 4.50 eV for InGaSb₂ and Sb–O nearest across (its joined cell's furthest atom, of In, moved 0.92 Å)"], "bonding": "shortest distance across 1.77 Å (Ga–O, the film's atom first); contacts within 1.17 times their covalent radii and 0.7 Å of both atoms' shortest: Ga–O 2.3 per nm² at 1.77–1.85 Å, Sb–O 1.1 per nm² at 2.03 Å, Sb–Pb 1.1 per nm² at 2.96 Å, Ga–Pb 1.1 per nm² at 3.00 Å", "structure": {"cell_A": [[0.0, 7.824, 0.0], [-11.317, 0.0, 0.0], [0.0, 0.0, 61.44]], "symbols": "Pb Pb O O O O Pb Pb O O O O Pb Pb O O O O Pb Pb Pb Pb O O O O Pb Pb O O O O Pb Pb O O O O Pb Pb Pb Pb O O O O Pb Pb O O O O Pb Pb O O O O Pb Pb Pb Pb O O O O Pb Pb O O O O Pb Pb O O O O Pb Pb Pb Pb O O O O Pb Pb O O O O Pb Pb O O O O Pb Pb Pb Pb O O O O Pb Pb O O O O Pb Pb O O O O Pb Pb Pb Pb O O O O Pb Pb O O O O Pb Pb O O O O Pb Pb Pb Pb O O O O Pb Pb O O O O Pb Pb O O O O Pb Pb In Sb Ga Sb In Sb Ga Sb In Sb Ga Sb In Sb Ga Sb In Sb Ga Sb In Sb Ga Sb In Sb Ga Sb In Sb Ga Sb In Sb Ga Sb In Sb Ga Sb In Sb Ga Sb In Sb Ga Sb In Sb Ga Sb In Sb Ga Sb In Sb Ga Sb", "substrate_atoms": 160, "positions_from_the_learned_potential_A": [[-1.39, 6.91, 6.66], [-1.44, 3.0, 6.66], [-3.37, 7.8, 6.77], [-5.12, 3.89, 6.77], [-0.59, 1.15, 7.87], [-2.24, 5.06, 7.87], [-4.25, 4.34, 8.55], [-4.23, 0.43, 8.55], [-3.11, 2.39, 8.71], [-5.38, 6.3, 8.72], [-2.46, 7.55, 9.8], [-0.37, 3.63, 9.8], [-1.44, 5.57, 9.89], [-1.39, 1.66, 9.89], [-5.09, 0.9, 10.5], [-3.39, 4.81, 10.51], [-2.11, 2.05, 11.83], [-0.72, 5.96, 11.83], [-4.3, 2.69, 11.96], [-4.19, 6.61, 11.96], [-1.36, 4.28, 13.51], [-1.47, 0.37, 13.51], [-3.55, 4.93, 13.64], [-4.94, 1.01, 13.64], [-0.52, 6.1, 14.88], [-2.31, 2.19, 14.88], [-4.22, 1.35, 15.59], [-4.27, 5.27, 15.59], [-3.21, 7.21, 15.75], [-5.28, 3.3, 15.75], [-2.45, 4.62, 16.68], [-0.38, 0.71, 16.68], [-1.44, 2.66, 16.84], [-1.39, 6.57, 16.84], [-5.14, 5.74, 17.55], [-3.35, 1.83, 17.55], [-2.11, 6.91, 18.79], [-0.72, 3.0, 18.79], [-4.3, 7.56, 18.92], [-4.19, 3.65, 18.92], [-1.36, 1.32, 20.47], [-1.47, 5.23, 20.47], [-3.55, 1.97, 20.6], [-4.94, 5.88, 20.6], [-0.52, 3.14, 21.84], [-2.31, 7.05, 21.84], [-4.22, 6.22, 22.55], [-4.27, 2.31, 22.55], [-3.21, 4.26, 22.71], [-5.28, 0.34, 22.71], [-2.45, 1.66, 23.64], [-0.38, 5.58, 23.64], [-1.44, 7.52, 23.79], [-1.39, 3.61, 23.79], [-5.14, 2.78, 24.51], [-3.35, 6.69, 24.51], [-2.11, 3.95, 25.75], [-0.72, 0.04, 25.75], [-4.3, 4.6, 25.88], [-4.19, 0.69, 25.88], [-1.36, 6.18, 27.43], [-1.47, 2.27, 27.43], [-3.55, 6.83, 27.56], [-4.94, 2.92, 27.56], [-0.59, 0.15, 28.92], [-2.23, 4.06, 28.89], [-4.21, 3.18, 29.49], [-4.28, 7.14, 29.5], [-3.3, 1.25, 29.47], [-5.26, 5.12, 29.78], [-2.65, 6.4, 30.8], [-0.07, 2.74, 30.8], [-1.46, 4.53, 30.82], [-1.59, 0.79, 31.06], [-5.1, 7.58, 31.52], [-3.28, 3.43, 31.44], [-2.73, 0.25, 33.45], [-0.77, 5.12, 32.68], [-4.8, 2.69, 32.94], [-3.77, 6.24, 32.84], [-7.05, 6.91, 6.66], [-7.1, 3.0, 6.66], [-9.03, 7.8, 6.77], [-10.78, 3.89, 6.77], [-6.25, 1.15, 7.87], [-7.9, 5.06, 7.87], [-9.91, 4.34, 8.55], [-9.89, 0.43, 8.55], [-8.76, 2.39, 8.71], [-11.04, 6.3, 8.72], [-8.12, 7.55, 9.8], [-6.02, 3.63, 9.8], [-7.1, 5.57, 9.89], [-7.05, 1.66, 9.89], [-10.75, 0.9, 10.5], [-9.05, 4.81, 10.51], [-7.77, 2.05, 11.83], [-6.38, 5.96, 11.83], [-9.96, 2.69, 11.96], [-9.85, 6.61, 11.96], [-7.02, 4.28, 13.51], [-7.13, 0.37, 13.51], [-9.21, 4.93, 13.64], [-10.6, 1.01, 13.64], [-6.18, 6.1, 14.88], [-7.97, 2.19, 14.88], [-9.88, 1.35, 15.59], [-9.93, 5.27, 15.59], [-8.87, 7.21, 15.75], [-10.94, 3.3, 15.75], [-8.11, 4.62, 16.68], [-6.04, 0.71, 16.68], [-7.1, 2.66, 16.84], [-7.05, 6.57, 16.84], [-10.8, 5.74, 17.55], [-9.0, 1.83, 17.55], [-7.77, 6.91, 18.79], [-6.38, 3.0, 18.79], [-9.96, 7.56, 18.92], [-9.85, 3.65, 18.92], [-7.02, 1.32, 20.47], [-7.13, 5.23, 20.47], [-9.21, 1.97, 20.6], [-10.6, 5.88, 20.6], [-6.18, 3.14, 21.84], [-7.97, 7.05, 21.84], [-9.88, 6.22, 22.55], [-9.93, 2.31, 22.55], [-8.87, 4.26, 22.71], [-10.94, 0.34, 22.71], [-8.11, 1.66, 23.64], [-6.04, 5.58, 23.64], [-7.1, 7.52, 23.79], [-7.05, 3.61, 23.79], [-10.8, 2.78, 24.51], [-9.0, 6.69, 24.51], [-7.77, 3.95, 25.75], [-6.38, 0.04, 25.75], [-9.96, 4.6, 25.88], [-9.85, 0.69, 25.88], [-7.02, 6.18, 27.43], [-7.13, 2.27, 27.43], [-9.21, 6.83, 27.56], [-10.6, 2.92, 27.56], [-6.23, 0.11, 28.9], [-7.91, 4.08, 28.93], [-9.83, 3.37, 29.49], [-9.97, 7.39, 29.45], [-8.78, 1.37, 29.86], [-10.72, 5.38, 30.08], [-8.13, 6.47, 30.89], [-5.98, 2.58, 30.92], [-7.03, 4.58, 30.91], [-7.0, 0.57, 30.88], [-10.5, 7.81, 31.63], [-8.92, 3.75, 31.64], [-7.66, 0.93, 32.97], [-6.3, 4.59, 33.04], [-9.85, 1.92, 32.69], [-10.04, 5.79, 32.33], [-3.34, 4.65, 54.05], [-2.27, 7.13, 54.78], [-3.03, 0.35, 52.44], [-1.99, 2.85, 52.4], [-3.09, 4.29, 50.2], [-2.17, 6.97, 50.2], [-3.07, 0.38, 47.99], [-2.03, 2.88, 47.99], [-3.09, 4.29, 45.79], [-2.17, 6.97, 45.79], [-3.07, 0.38, 43.59], [-2.03, 2.88, 43.59], [-3.09, 4.29, 41.38], [-2.17, 6.97, 41.38], [-3.08, 0.44, 39.24], [-2.04, 2.92, 39.18], [-3.05, 4.26, 36.92], [-2.25, 7.0, 37.07], [-2.4, 0.89, 35.06], [-1.87, 3.39, 34.54], [-7.11, 2.04, 54.05], [-6.04, 4.52, 54.78], [-6.81, 5.57, 52.44], [-5.77, 0.24, 52.4], [-6.86, 1.68, 50.2], [-5.94, 4.36, 50.2], [-6.84, 5.6, 47.99], [-5.8, 0.28, 47.99], [-6.86, 1.68, 45.79], [-5.94, 4.36, 45.79], [-6.84, 5.6, 43.59], [-5.8, 0.28, 43.59], [-6.86, 1.68, 41.38], [-5.94, 4.36, 41.38], [-6.77, 5.57, 39.12], [-5.81, 0.29, 39.11], [-6.87, 1.6, 36.82], [-5.89, 4.29, 36.87], [-6.82, 5.44, 34.6], [-6.37, 0.23, 34.39], [-10.89, 7.26, 54.05], [-9.82, 1.92, 54.78], [-10.58, 2.96, 52.44], [-9.54, 5.46, 52.4], [-10.63, 6.9, 50.2], [-9.71, 1.75, 50.2], [-10.61, 2.99, 47.99], [-9.58, 5.49, 47.99], [-10.63, 6.9, 45.79], [-9.71, 1.75, 45.79], [-10.61, 2.99, 43.59], [-9.58, 5.49, 43.59], [-10.63, 6.9, 41.38], [-9.71, 1.75, 41.38], [-10.65, 3.03, 39.28], [-9.53, 5.46, 39.2], [-10.76, 6.92, 37.13], [-9.68, 1.68, 37.2], [-10.77, 3.13, 35.38], [-9.43, 5.37, 35.13]], "relaxed_positions_A": [[-1.39, 6.91, 6.66], [-1.44, 3.0, 6.66], [-3.37, 7.8, 6.77], [-5.12, 3.89, 6.77], [-0.59, 1.15, 7.87], [-2.24, 5.06, 7.87], [-4.25, 4.34, 8.55], [-4.23, 0.43, 8.55], [-3.11, 2.39, 8.71], [-5.38, 6.3, 8.72], [-2.46, 7.55, 9.8], [-0.37, 3.63, 9.8], [-1.44, 5.57, 9.89], [-1.39, 1.66, 9.89], [-5.09, 0.9, 10.5], [-3.39, 4.81, 10.51], [-2.11, 2.05, 11.83], [-0.72, 5.96, 11.83], [-4.3, 2.69, 11.96], [-4.19, 6.61, 11.96], [-1.36, 4.28, 13.51], [-1.47, 0.37, 13.51], [-3.55, 4.93, 13.64], [-4.94, 1.01, 13.64], [-0.52, 6.1, 14.88], [-2.31, 2.19, 14.88], [-4.22, 1.35, 15.59], [-4.27, 5.27, 15.59], [-3.21, 7.21, 15.75], [-5.28, 3.3, 15.75], [-2.45, 4.62, 16.68], [-0.38, 0.71, 16.68], [-1.44, 2.66, 16.84], [-1.39, 6.57, 16.84], [-5.14, 5.74, 17.55], [-3.35, 1.83, 17.55], [-2.11, 6.91, 18.79], [-0.72, 3.0, 18.79], [-4.3, 7.56, 18.92], [-4.19, 3.65, 18.92], [-1.36, 1.32, 20.47], [-1.47, 5.23, 20.47], [-3.55, 1.97, 20.6], [-4.94, 5.88, 20.6], [-0.52, 3.14, 21.84], [-2.31, 7.05, 21.84], [-4.22, 6.22, 22.55], [-4.27, 2.31, 22.55], [-3.21, 4.26, 22.71], [-5.28, 0.34, 22.71], [-2.45, 1.66, 23.64], [-0.38, 5.58, 23.64], [-1.44, 7.52, 23.79], [-1.39, 3.61, 23.79], [-5.14, 2.78, 24.51], [-3.35, 6.69, 24.51], [-2.11, 3.95, 25.75], [-0.72, 0.04, 25.75], [-4.3, 4.6, 25.88], [-4.19, 0.69, 25.88], [-1.36, 6.18, 27.43], [-1.47, 2.27, 27.43], [-3.55, 6.83, 27.56], [-4.94, 2.92, 27.56], [-0.6, 0.15, 28.89], [-2.23, 4.07, 28.85], [-4.2, 3.2, 29.49], [-4.28, 7.16, 29.49], [-3.28, 1.27, 29.44], [-5.23, 5.14, 29.72], [-2.64, 6.41, 30.74], [-0.12, 2.76, 30.78], [-1.44, 4.54, 30.79], [-1.57, 0.81, 31.06], [-5.1, 7.57, 31.5], [-3.27, 3.47, 31.43], [-2.71, 0.25, 33.43], [-0.8, 5.21, 32.64], [-4.79, 2.67, 32.92], [-3.74, 6.24, 32.81], [-7.05, 6.91, 6.66], [-7.1, 3.0, 6.66], [-9.03, 7.8, 6.77], [-10.78, 3.89, 6.77], [-6.25, 1.15, 7.87], [-7.9, 5.06, 7.87], [-9.91, 4.34, 8.55], [-9.89, 0.43, 8.55], [-8.76, 2.39, 8.71], [-11.04, 6.3, 8.72], [-8.12, 7.55, 9.8], [-6.02, 3.63, 9.8], [-7.1, 5.57, 9.89], [-7.05, 1.66, 9.89], [-10.75, 0.9, 10.5], [-9.05, 4.81, 10.51], [-7.77, 2.05, 11.83], [-6.38, 5.96, 11.83], [-9.96, 2.69, 11.96], [-9.85, 6.61, 11.96], [-7.02, 4.28, 13.51], [-7.13, 0.37, 13.51], [-9.21, 4.93, 13.64], [-10.6, 1.01, 13.64], [-6.18, 6.1, 14.88], [-7.97, 2.19, 14.88], [-9.88, 1.35, 15.59], [-9.93, 5.27, 15.59], [-8.87, 7.21, 15.75], [-10.94, 3.3, 15.75], [-8.11, 4.62, 16.68], [-6.04, 0.71, 16.68], [-7.1, 2.66, 16.84], [-7.05, 6.57, 16.84], [-10.8, 5.74, 17.55], [-9.0, 1.83, 17.55], [-7.77, 6.91, 18.79], [-6.38, 3.0, 18.79], [-9.96, 7.56, 18.92], [-9.85, 3.65, 18.92], [-7.02, 1.32, 20.47], [-7.13, 5.23, 20.47], [-9.21, 1.97, 20.6], [-10.6, 5.88, 20.6], [-6.18, 3.14, 21.84], [-7.97, 7.05, 21.84], [-9.88, 6.22, 22.55], [-9.93, 2.31, 22.55], [-8.87, 4.26, 22.71], [-10.94, 0.34, 22.71], [-8.11, 1.66, 23.64], [-6.04, 5.58, 23.64], [-7.1, 7.52, 23.79], [-7.05, 3.61, 23.79], [-10.8, 2.78, 24.51], [-9.0, 6.69, 24.51], [-7.77, 3.95, 25.75], [-6.38, 0.04, 25.75], [-9.96, 4.6, 25.88], [-9.85, 0.69, 25.88], [-7.02, 6.18, 27.43], [-7.13, 2.27, 27.43], [-9.21, 6.83, 27.56], [-10.6, 2.92, 27.56], [-6.21, 0.11, 28.86], [-7.9, 4.07, 28.9], [-9.82, 3.36, 29.5], [-9.97, 7.39, 29.46], [-8.79, 1.38, 29.69], [-10.74, 5.37, 30.01], [-8.16, 6.5, 30.84], [-5.96, 2.6, 30.89], [-7.02, 4.62, 30.91], [-7.02, 0.6, 30.86], [-10.45, 7.9, 31.61], [-8.92, 3.68, 31.6], [-7.66, 0.91, 33.04], [-6.29, 4.54, 33.1], [-9.81, 1.93, 32.74], [-10.03, 5.81, 32.35], [-3.36, 4.65, 54.1], [-2.28, 7.13, 54.83], [-3.05, 0.35, 52.49], [-2.01, 2.85, 52.44], [-3.1, 4.29, 50.24], [-2.18, 6.96, 50.24], [-3.08, 0.38, 48.04], [-2.04, 2.88, 48.04], [-3.1, 4.29, 45.84], [-2.18, 6.96, 45.84], [-3.08, 0.38, 43.63], [-2.04, 2.88, 43.63], [-3.1, 4.29, 41.43], [-2.18, 6.96, 41.43], [-3.09, 0.42, 39.27], [-2.05, 2.91, 39.24], [-3.05, 4.24, 36.98], [-2.24, 6.98, 37.1], [-2.45, 0.84, 35.07], [-1.94, 3.36, 34.57], [-7.13, 2.04, 54.1], [-6.06, 4.52, 54.83], [-6.82, 5.57, 52.49], [-5.78, 0.24, 52.44], [-6.87, 1.68, 50.24], [-5.95, 4.36, 50.24], [-6.85, 5.59, 48.04], [-5.82, 0.27, 48.04], [-6.87, 1.68, 45.84], [-5.95, 4.36, 45.84], [-6.85, 5.59, 43.63], [-5.82, 0.27, 43.63], [-6.87, 1.68, 41.43], [-5.95, 4.36, 41.43], [-6.79, 5.56, 39.16], [-5.83, 0.29, 39.15], [-6.92, 1.62, 36.87], [-5.9, 4.3, 36.94], [-6.81, 5.42, 34.63], [-6.36, 0.23, 34.45], [-10.9, 7.26, 54.1], [-9.83, 1.91, 54.83], [-10.59, 2.96, 52.49], [-9.55, 5.45, 52.44], [-10.64, 6.9, 50.24], [-9.73, 1.75, 50.24], [-10.63, 2.99, 48.04], [-9.59, 5.49, 48.04], [-10.64, 6.9, 45.84], [-9.73, 1.75, 45.84], [-10.63, 2.99, 43.63], [-9.59, 5.49, 43.63], [-10.64, 6.9, 41.43], [-9.73, 1.75, 41.43], [-10.67, 3.02, 39.31], [-9.55, 5.47, 39.25], [-10.73, 6.9, 37.15], [-9.73, 1.69, 37.22], [-10.8, 3.11, 35.32], [-9.42, 5.3, 35.2]], "largest_force_eV_per_A": 0.068}, "notes_on_the_results": {"warnings": ["r²SCAN inverts InGaSb₂'s bands, at least with spin–orbit coupling, so its shifts are those of its p and s levels at Γ, which were told apart once beforehand. Its edges are less sure for that."]}, "run_times": ["structure search with the learned potential PET-MAD and D3 (220 atoms): 615 s on 16 vCPUs (AMD EPYC).", "r²SCAN+rVV10 potentials and edges of a bulk crystal in our DFT code, 2 runs (4 to 20 atoms): 4 to 25 s each on 16 vCPUs (AMD EPYC, Intel Xeon).", "HSE06 band edges of a bulk crystal in our DFT code (20 atoms): 13 s on 60 vCPUs (AMD EPYC).", "HSE06 band edges of a bulk crystal in our DFT code (4 atoms): 6 s on 16 vCPUs (AMD EPYC).", "r²SCAN+rVV10 relaxation of a slab in our DFT code, 5 runs (60 to 220 atoms): 70 to 1,309 s each on 16 vCPUs (AMD EPYC).", "r²SCAN+rVV10 single point of a slab in our DFT code, 2 runs (220 atoms): 202 to 346 s each on 60 vCPUs (AMD EPYC).", "r²SCAN+rVV10 single point of a slab in our DFT code, 3 runs (60 to 160 atoms): 57 to 156 s each on 16 vCPUs (AMD EPYC)."]}